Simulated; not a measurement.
{"material": "amorphous Al₆₃Si₃₇ oxynitride with 29% N", "family": "silicate, aluminate and oxynitride glasses", "design": {"Al": 63, "Mg": 0, "Sr": 0, "La": 0, "Y": 0, "Sc": 0, "Ta": 0, "Ti": 0, "nitrogen": 29}, "nominal_atomic_percent": {"Al": 25.49, "Si": 14.97, "O": 42.27, "N": 17.27}, "method": "One small cell of this glass, which a learned potential quenched from the melt. r²SCAN in the DFT code relaxed the atoms without spin, in a cell whose volume the potential had set, and HSE06 was run on the result. A gap lies between a cell's highest filled and lowest empty levels at Γ, so tail and defect states count. The formation energy is from the elements' crystals and O₂ and N₂ molecules, with no correction. The quench is many orders of magnitude faster than any real melt's, and the glass has no hydrogen or pores, so a deposited film may be denser or lighter. This composition may crystallise, unmix or lose nitrogen when it is really melted.", "check_against_measurements": "None of these values has been checked against measurements.", "atoms_in_the_cell": {"Al": 20, "N": 14, "O": 33, "Si": 12}, "shows_crystalline_order": false, "formation_energy_ev_per_atom": -2.41, "r2scan_gap_ev": 3.201, "hse06_gap_ev": 4.107, "relaxation": {"converged": true, "steps": 8, "energy_change_ev": -0.153, "largest_force_left_ev_per_angstrom": 0.042}, "structure_from_the_learned_potential": {"cubic_cell_side_angstrom": 9.771, "positions_angstrom": {"Al": [[1.674, 2.818, 7.204], [5.567, 4.113, 1.18], [7.443, 2.095, 2.913], [4.117, 2.198, 5.581], [6.786, 0.388, 5.224], [0.667, 2.653, 2.742], [4.405, 8.78, 5.397], [6.472, 9.076, 2.244], [1.555, 8.363, 0.473], [0.59, 5.795, 9.549], [1.718, 0.594, 5.033], [3.608, 4.13, 3.049], [7.741, 4.308, 5.105], [3.492, 8.365, 2.916], [9.38, 9.586, 3.095], [4.375, 2.561, 8.552], [8.488, 3.71, 0.474], [7.958, 6.406, 1.337], [5.904, 4.43, 7.561], [6.994, 7.088, 6.183]], "N": [[5.948, 6.214, 7.362], [1.41, 6.663, 5.858], [5.076, 1.046, 9.23], [7.518, 0.292, 3.467], [1.859, 4.887, 3.461], [4.705, 9.188, 1.865], [1.233, 7.326, 8.715], [2.121, 5.157, 0.686], [5.082, 5.12, 2.66], [9.691, 6.115, 1.572], [8.607, 7.837, 6.471], [0.624, 1.197, 3.747], [7.836, 0.882, 6.655], [7.311, 0.057, 0.766]], "O": [[6.84, 7.266, 2.527], [0.687, 9.357, 6.178], [7.221, 4.86, 0.95], [7.063, 2.956, 4.329], [7.476, 3.745, 6.869], [6.344, 2.421, 1.501], [4.813, 3.123, 6.909], [7.696, 2.351, 9.076], [3.669, 2.844, 4.115], [3.626, 8.019, 6.87], [6.164, 8.494, 5.624], [2.927, 9.2, 4.405], [2.221, 7.47, 2.034], [9.463, 4.42, 9.028], [9.269, 9.6, 8.615], [9.383, 4.785, 4.916], [8.808, 2.909, 2.064], [5.374, 3.91, 9.166], [6.803, 5.868, 4.765], [8.078, 7.457, 9.727], [4.59, 7.382, 4.017], [3.379, 5.936, 7.936], [5.044, 0.747, 5.373], [2.721, 9.554, 0.08], [2.563, 1.563, 6.281], [0.052, 2.378, 7.401], [1.912, 4.141, 6.157], [1.407, 2.532, 1.205], [3.837, 3.335, 1.368], [4.817, 8.03, 9.188], [2.65, 2.952, 8.733], [0.045, 9.089, 1.298], [0.011, 8.095, 3.932]], "Si": [[1.198, 5.086, 5.094], [0.214, 7.812, 5.489], [2.198, 6.956, 7.381], [4.621, 7.036, 7.938], [8.245, 2.345, 7.433], [8.949, 9.411, 7.048], [5.784, 6.343, 3.487], [6.554, 1.401, 0.186], [1.479, 5.889, 2.092], [8.582, 8.958, 0.156], [2.433, 3.544, 0.528], [4.325, 9.421, 0.216]]}}, "structure_relaxed_by_dft": {"cubic_cell_side_angstrom": 9.771, "positions_angstrom": {"Al": [[1.682, 2.845, 7.187], [5.571, 4.119, 1.193], [7.423, 2.062, 2.882], [4.103, 2.207, 5.529], [6.76, 0.349, 5.242], [0.641, 2.317, 2.526], [4.393, 8.771, 5.439], [6.426, 9.072, 2.237], [1.534, 8.391, 0.482], [0.572, 5.808, 9.589], [1.717, 0.569, 5.042], [3.614, 4.179, 3.08], [7.817, 4.341, 5.062], [3.489, 8.365, 2.933], [9.315, 9.467, 3.145], [4.383, 2.557, 8.515], [8.5, 3.699, 0.445], [7.96, 6.403, 1.335], [5.913, 4.419, 7.54], [6.987, 7.083, 6.25]], "N": [[5.936, 6.205, 7.411], [1.412, 6.681, 5.937], [5.059, 1.037, 9.203], [7.471, 0.258, 3.482], [2.005, 5.093, 3.515], [4.668, 9.217, 1.868], [1.209, 7.353, 8.754], [2.116, 5.19, 0.696], [5.136, 5.106, 2.703], [9.686, 6.108, 1.601], [8.589, 7.845, 6.521], [0.618, 1.056, 3.72], [7.84, 0.896, 6.623], [7.281, 0.07, 0.767]], "O": [[6.843, 7.269, 2.522], [0.66, 9.354, 6.188], [7.238, 4.842, 0.948], [7.139, 3.017, 4.255], [7.489, 3.752, 6.824], [6.323, 2.418, 1.481], [4.82, 3.122, 6.868], [7.683, 2.355, 9.041], [3.655, 2.804, 4.043], [3.626, 8.027, 6.928], [6.137, 8.491, 5.739], [2.918, 9.16, 4.449], [2.206, 7.533, 2.015], [9.473, 4.436, 9.021], [9.237, 9.631, 8.627], [9.444, 4.851, 4.934], [8.815, 2.76, 1.961], [5.396, 3.89, 9.148], [6.839, 5.903, 4.806], [8.04, 7.462, 9.725], [4.636, 7.419, 4.03], [3.36, 5.952, 7.992], [5.03, 0.743, 5.345], [2.701, 9.574, 0.057], [2.562, 1.566, 6.267], [0.055, 2.385, 7.354], [1.964, 4.143, 6.122], [1.473, 2.498, 1.089], [3.85, 3.384, 1.364], [4.82, 8.025, 9.226], [2.686, 3.039, 8.697], [9.763, 9.073, 1.314], [9.727, 7.993, 3.987]], "Si": [[1.271, 5.14, 5.087], [0.196, 7.79, 5.548], [2.192, 6.989, 7.445], [4.608, 7.028, 7.984], [8.246, 2.355, 7.404], [8.935, 9.428, 7.057], [5.814, 6.355, 3.51], [6.533, 1.411, 0.161], [1.492, 5.935, 2.114], [8.545, 8.962, 0.155], [2.47, 3.599, 0.511], [4.296, 9.428, 0.217]]}}, "run_times": ["a learned potential's quench at 7 K/ps in LAMMPS, 4 melts to a run, 4 runs (398 to 403 atoms): 4,226 to 6,659 s each on 4 vCPUs (AMD EPYC).", "a learned potential's quench of 6 small cells in LAMMPS (79 atoms): 363 s on 4 vCPUs (AMD EPYC).", "r²SCAN relaxation, 6 runs (77 to 79 atoms): 10 to 27 s each on 16 vCPUs (AMD EPYC, Intel Xeon).", "r²SCAN single point, 6 runs (77 to 79 atoms): 7 to 9 s each on 16 vCPUs (AMD EPYC, Intel Xeon).", "HSE06 single point, 6 runs (77 to 79 atoms): 11 to 22 s each on 16 vCPUs (AMD EPYC, Intel Xeon)."]}